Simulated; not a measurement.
{"property": "nucleation of a metal on a surface: a small cluster, flat against heaped", "metal": "In", "atoms": 2, "substrate": "Si(111), with one H on each top Si atom", "series": ["In clusters on Si(111), with one H on each top Si atom, by the number of atoms", "Clusters of 2 atoms on Si(111), with one H on each top Si atom, by the metal", "Clusters of 2 In atoms, by the substrate"], "slab": "The slab was cut from the bulk crystal, with 3 bilayers and an H-capped back. The lowest bilayer and its H are held. Its cell has 72 atoms.", "method": "Plane-wave PAW DFT, with a dipole correction, a 2×2 k-mesh and 0.03 eV of Gaussian smearing, from which the energies are extrapolated to none. r²SCAN+rVV10 (cutoff 510 eV) chose the structures. PBEsol (510 eV) and rev-vdW-DF2 (510 eV) relaxed those again wherever they give a value, with no wider search. All are on r²SCAN+rVV10's lattice. HSE06+D3(BJ) (510 eV) gives single points on r²SCAN+rVV10's structures. In the DFT code each final energy had a search for lower electronic states with collinear spins, which doesn't try every magnetic order. There is no spin–orbit, zero-point or thermal term, and no vibrations were calculated. The free atom is in each method's lowest state, which needn't be the real atom's.", "search": "The learned potentials PET-MAD-S v1.6.0 and PET-OMat-S v1.0.0 (with D3) and a third one relaxed 350 random, grown and altered starts, and any that split or came within 4.3 Å of its periodic image was dropped. r²SCAN+rVV10 at 450 eV on a 1×1 k-mesh shifted off Γ began to relax 9 of their low structures, and went on with 5, of which 3 had the full settings. A potential also chose some of the relaxations' steps, but every structure here ends on DFT's own forces (at most 0.06 eV/Å, or 0.08 in the other relaxed methods).", "definitions": "A cluster is heaped if an atom sits on top of others, or stands over 1.2 Å above one and clearly further from the slab, so an upright one counts. Any other is called flat, and can be tilted, puckered or even three-dimensional. Either may be a saddle. One under which a bond of the slab has parted counts apart, as reacted. Reactions, alloying and defects weren't searched for. But for their difference, the energies are of the lower of flat and heaped, and a positive binding is a gain.", "known_errors": "This method missed our own marks against measurements. In r²SCAN+rVV10, dimers' binding on metals had a median error of 47% (0.09 eV; always guessing the measured median gives 34%), too strong in 6 of 14, with the right sign in 10 of 11 changes over 0.1 eV. Lone atoms' binding, nearly all on metals, had a median error of 26% (0.53 eV; always guessing the measured median gives 15%), too strong in 21 of 26, with the right sign in 48 of 62 changes over 0.1 eV. Whether the flat cluster of six is the lower gave the observed wetting in 50 of 59 pairs, and wrongly said 'wets' in 9 and 'does not wet' in 0, while guessing that metals alone are wetted gets 50. No nitride, silica or passivated face was among these. A search of twice the effort from another seed, on 25 random pairs of this sort, ended over 0.1 eV lower for 8 of 129 structures and as much higher for 1 (by at most 1.2 eV, or 11% of that one's binding against free atoms). It found 6 forms that the first hadn't, and missed 3. With a denser mesh (and a metal one layer thicker) or a wider sheet, the binding per atom of 12 clusters of four against free atoms moved by at most 0.09 eV (2%). Heaped less flat moved by at most 0.11 eV (10% of its mean size), but for one case whose new search missed the lowest heap, by 2.0 eV.", "doubts": ["Some of these results are doubtful; see the notes after them."], "energies_eV": {"binding per atom, against lone adatoms": {"r²SCAN+rVV10": 0.27, "PBEsol": 0.13, "rev-vdW-DF2": 0.21, "HSE06+D3(BJ)": 0.22}, "binding of the last atom, against a lone adatom": {"r²SCAN+rVV10": 0.55, "PBEsol": 0.26, "rev-vdW-DF2": 0.43, "HSE06+D3(BJ)": 0.43}, "binding per atom, against free atoms": {"r²SCAN+rVV10": 1.03, "PBEsol": 1.22, "rev-vdW-DF2": 1.0, "HSE06+D3(BJ)": 1.18}}, "agreement_on_the_sign": {"binding per atom, against lone adatoms": "all 4 methods agree"}, "forms_not_found": {"heaped": "The potentials' search gave no heaped structure, so DFT tried none."}, "reacted_over_the_lowest_intact_in_r²SCAN+rVV10_eV": -0.87, "structures_in_r²SCAN+rVV10": {"surface_cell_ang": [[11.53, 0.0], [-5.77, 9.99]], "flat": {"shape": "a line", "raised_atoms": 0, "distances_between_neighbours_ang": [3.0], "each_atom's_nearest_in_the_slab_ang": ["H 2.55, H 2.93", "H 2.30"], "heights_over_the_clean_slab's_highest_atom_but_H_ang": [3.18, 2.89], "largest_move_of_a_slab_atom_but_H_ang": 0.06, "bader_charge_e": 0.35, "atoms'_Hirshfeld_moments_muB": [0.7, 0.7], "moment_of_the_cell_muB": 2.0, "highest_filled_and_lowest_empty_level_on_the_mesh_from_the_vacuum_eV": [-3.7, -3.4], "binding_within_the_cluster_lifted_off_and_frozen_eV": 1.42, "binding_of_that_frozen_cluster_to_the_slab_eV": 0.65, "distance_to_its_periodic_image_ang": 8.6, "atoms_from_its_middle_ang": ["In -0.78 -1.27 0.15", "In 0.78 1.27 -0.15"], "nearest_slab_atoms_ang": ["H 0.99 -0.55 -1.53", "H -1.04 -3.63 -1.56", "H -3.07 -0.29 -1.53", "H -1.16 3.12 -1.53", "H 2.86 3.09 -1.55", "Si 0.86 -0.31 -3.06"]}, "reacted": {"shape": "a line", "distances_between_neighbours_ang": [3.01], "each_atom's_nearest_in_the_slab_ang": ["H 2.03", "H 2.03"], "heights_over_the_clean_slab's_highest_atom_but_H_ang": [2.73, 2.7], "slab_bonds_parted": {"H–Si": 1}, "largest_move_of_a_slab_atom_but_H_ang": 0.18, "bader_charge_e": 0.95, "atoms'_Hirshfeld_moments_muB": [0.0, 0.0], "moment_of_the_cell_muB": 0.0, "highest_filled_and_lowest_empty_level_on_the_mesh_from_the_vacuum_eV": [-4.74, -3.47], "distance_to_its_periodic_image_ang": 9.0, "atoms_from_its_middle_ang": ["In -1.34 -0.68 0.02", "In 1.34 0.68 -0.02"], "nearest_slab_atoms_ang": ["H -0.62 1.22 0.05", "H 2.00 2.96 -1.24", "H -3.75 -0.33 -1.25", "Si 0.10 -0.36 -2.53", "H 4.01 -0.37 -1.24", "H -1.83 -3.71 -1.23"]}}, "states_in_HSE06+D3(BJ)": {"flat": {"moment_of_the_cell_muB": 2.0, "highest_filled_and_lowest_empty_level_on_the_mesh_from_the_vacuum_eV": [-3.67, -3.2]}, "clean slab": {"band_edges_from_the_vacuum_on_a_3x3_mesh_through_Gamma_eV": [-5.15, -3.44]}}, "lone_adatom": {"binding_against_the_free_atom_eV": {"r²SCAN+rVV10": 0.76, "PBEsol": 1.09, "rev-vdW-DF2": 0.79, "HSE06+D3(BJ)": 0.97}, "in_r²SCAN+rVV10": {"each_atom's_nearest_in_the_slab_ang": ["H 2.55, H 2.55, H 2.56"], "heights_over_the_clean_slab's_highest_atom_but_H_ang": [2.26], "largest_move_of_a_slab_atom_but_H_ang": 0.06, "bader_charge_e": 0.49, "atoms'_Hirshfeld_moments_muB": [0.3], "moment_of_the_cell_muB": 1.0, "highest_filled_and_lowest_empty_level_on_the_mesh_from_the_vacuum_eV": [-3.39, -3.23]}}, "free_atom's_unpaired_electrons": {"r²SCAN+rVV10": 1.0, "PBEsol": 1.0, "rev-vdW-DF2": 1.0, "HSE06+D3(BJ)": 1.0}, "clean_slab_in_r²SCAN+rVV10": {"band_edges_from_the_vacuum_on_a_3x3_mesh_through_Gamma_eV": [-4.92, -3.63]}, "notes_on_the_results": {"doubts": ["With 2 In a reacted structure lies lower in r²SCAN+rVV10, so the intact ones that the energies use are only metastable.", "The program questioned the state or energy of the lone adatom in HSE06+D3(BJ) (dispersion_reference_change) and the flat cluster in HSE06+D3(BJ) (dispersion_reference_change)."]}, "run_times": ["relaxations with a learned potential, and not DFT, 5 runs (73 to 74 atoms): 1 to 5 s each on one shared H100.", "search for a cluster's structures on the learned potential PET-MAD-S v1.6.0, 2 runs (73 to 74 atoms): 115 to 247 s each on 8 vCPUs (AMD EPYC, Intel Xeon).", "search for a cluster's structures on the learned potential PET-OMat-S v1.0.0, 2 runs (73 to 74 atoms): 131 to 243 s each on 8 vCPUs (AMD EPYC).", "r²SCAN+rVV10 points of a first look at a cluster, in the DFT code, 7 runs (73 to 74 atoms): 85 to 139 s each on 8 vCPUs (AMD EPYC 9755).", "r²SCAN+rVV10 points of a first look at a cluster (first steps chosen on PET-MAD-S v1.6.0, corrected to them), in the DFT code, 5 runs (73 to 74 atoms): 102 to 153 s each on 8 vCPUs (AMD EPYC 9755, Intel Xeon).", "r²SCAN+rVV10 points of a first look at a cluster (first steps chosen on PET-OMat-S v1.0.0, corrected to them), in the DFT code, 3 runs (73 to 74 atoms): 102 to 166 s each on 8 vCPUs (AMD EPYC 9755).", "r²SCAN+rVV10 points that relax a cluster, in the DFT code, 3 runs (73 to 74 atoms): 56 to 90 s each on 8 vCPUs (AMD EPYC 9755, Intel Xeon).", "r²SCAN+rVV10 points that relax a cluster (first steps chosen on PET-MAD-S v1.6.0, corrected to them), in the DFT code, 3 runs (73 to 74 atoms): 78 to 145 s each on 8 vCPUs (AMD EPYC 9755, Intel Xeon).", "r²SCAN+rVV10 points that relax a cluster, with the search for lower states (first steps chosen on PET-MAD-S v1.6.0, corrected to them), in the DFT code (74 atoms): 424 s on 16 vCPUs (Intel Xeon).", "r²SCAN+rVV10 points that relax a cluster, with the search for lower states, in the DFT code, 3 runs (73 to 74 atoms): 79 to 262 s each on 16 vCPUs (AMD EPYC, Intel Xeon).", "PBEsol points that relax a cluster, with the search for lower states, in the DFT code, 2 runs (73 to 74 atoms): 155 to 634 s each on 16 vCPUs (Intel Xeon, Intel Xeon 6975P-C).", "rev-vdW-DF2 points that relax a cluster, with the search for lower states, in the DFT code, 2 runs (73 to 74 atoms): 135 to 607 s each on 16 vCPUs (AMD EPYC, Intel Xeon).", "HSE06+D3(BJ) single point of a cluster on its slab, with the search for lower states, in the DFT code, 2 runs (73 to 74 atoms): 451 to 597 s each on 32 vCPUs (AMD EPYC, AMD EPYC 9755).", "r²SCAN+rVV10 single points of a cluster lifted off its slab, with the search for lower states, in the DFT code (2 atoms): 144 s on 8 vCPUs (AMD EPYC 9755).", "r²SCAN+rVV10 relaxation of a clean slab (72 atoms): 62 s on 16 vCPUs (AMD EPYC).", "test of whether clusters break a slab's bonds, on the learned potential PET-MAD-S v1.6.0 (76 atoms): 108 s on 4 vCPUs (Intel Xeon).", "test of whether clusters break a slab's bonds, on the learned potential PET-OMat-S v1.0.0 (76 atoms): 64 s on 4 vCPUs (Intel Xeon).", "drawing of a cluster's random starts, 14 runs (73 to 78 atoms): 2 to 4 s each on 4 vCPUs (AMD EPYC, Intel Xeon).", "r²SCAN+rVV10 points that relax a cluster (first steps chosen on PET-OMat-S v1.0.0, corrected to them), in the DFT code, 2 runs (73 atoms): 73 to 78 s each on 8 vCPUs (AMD EPYC 9755).", "r²SCAN+rVV10 points that relax a cluster, with the search for lower states (first steps chosen on PET-OMat-S v1.0.0, corrected to them), in the DFT code (73 atoms): 317 s on 16 vCPUs (AMD EPYC).", "PBEsol relaxation of a clean slab, 2 runs (72 atoms): 11 to 63 s each on 16 vCPUs (AMD EPYC).", "rev-vdW-DF2 relaxation of a clean slab, 2 runs (72 atoms): 18 to 55 s each on 16 vCPUs (AMD EPYC).", "r²SCAN+rVV10 single point of a clean slab, with the search for lower states, in the DFT code (72 atoms): 60 s on 16 vCPUs (AMD EPYC).", "r²SCAN+rVV10 states of a free atom in the DFT code (1 atoms): 201 s on 8 vCPUs (AMD EPYC).", "r²SCAN+rVV10 single point of a clean slab, for its band edges, in the DFT code (72 atoms): 10 s on one H200.", "PBEsol single point of a clean slab, with the search for lower states, in the DFT code (72 atoms): 51 s on 16 vCPUs (AMD EPYC).", "PBEsol states of a free atom in the DFT code (1 atoms): 118 s on 8 vCPUs (AMD EPYC).", "rev-vdW-DF2 single point of a clean slab, with the search for lower states, in the DFT code (72 atoms): 53 s on 16 vCPUs (AMD EPYC).", "rev-vdW-DF2 states of a free atom in the DFT code (1 atoms): 142 s on 8 vCPUs (AMD EPYC).", "HSE06+D3(BJ) single point of a clean slab, with the search for lower states, in the DFT code (72 atoms): 27 s on one H200.", "HSE06+D3(BJ) states of a free atom in the DFT code (1 atoms): 234 s on 8 vCPUs (AMD EPYC).", "HSE06+D3(BJ) single point of a clean slab, for its band edges, in the DFT code (72 atoms): 11 s on one H100."]}